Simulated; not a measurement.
{"subject": "Diffusion of Cu as an interstitial along the Σ5 (001) twist boundary of TiN (rock salt)", "series": ["Interstitials diffusing along the Σ5 (001) twist boundary of TiN (rock salt), in which the moving element changes", "Diffusion of Cu as an interstitial along grain boundaries of TiN (rock salt), in which the boundary changes"], "method": "Plane-wave PAW r²SCAN, at a cutoff of 510 eV, with no spin–orbit coupling, zero-point energy, tunnelling or entropy. The periodic cell has 232 sites and one defect, 9.5 Å from its images. Its size is fixed, as are the atoms at its second boundary, 13.0 Å away. The perfect crystal's cell has 128 sites, and meshes that are about as dense. The perfect crystal's lowest form was also relaxed in r²SCAN in a cell of 432 sites. That changes its lowest energy by -0.12 eV in r²SCAN, and the segregation energies count from there. PBEsol and RPBE take r²SCAN's change. The perfect crystal's barriers are still the smaller cell's. A learned potential proposed the defect's forms and the hops between them, some of several atoms at once, within about 4.5 Å of the boundary. An optimiser of ours then relaxed on r²SCAN's forces the forms that might be lowest, and the forms and saddles of the lowest routes, aiming at 0.03 eV/Å, on 4 k-points and with a Gaussian smearing of 0.25 eV. Those runs had no spin. For some lesser hop it found only a path that stays under the route's top, and no saddle. Hops in which atoms pass from site to site in a ring round the cell were left out. Each relaxed hop was traced from end to end, in steps that move no atom by more than about 1 Å, so a short one may have no points but its ends and its top. No frequencies were calculated. Each energy is a single point on 26 k-points, with a search for lower electronic states, extrapolated from a smearing of 0.15 eV. There the program solves a few k-points and interpolates to the rest, and the search's trials take a coarser mesh. The other methods are such single points on r²SCAN's deciding structures, on 26 k-points, scaled to their own volume of TiN: PBEsol (480 eV, lengths × 0.9931) and RPBE (480 eV, lengths × 1.01). Lengths, charges and moments are r²SCAN's. A route is a chain of hops that carries Cu on without end, at least partly along the named direction, and its migration barrier is its highest point over that defect's lowest form. Each migration barrier counts from the lowest state in its own cell, so where the boundary binds the mover it can have a higher one than the crystal and still carry more.", "known_errors": "In random cases without a gap, a second search, twice as hard and on another potential, changed the easiest direction's value by 0.03 eV on average (2% of the mean value), and by over 0.1 eV in 4 of 32, and the other direction's by 0.02 eV on average (1% of the mean value), and by over 0.1 eV in 3 of 32. In tests, mostly of metals' grain boundaries, a new search in a cell of about twice the area changed the easiest direction's value by 0.15 eV on average (8% of the mean value), and by over 0.1 eV in 7 of 12, and the other direction's by 0.13 eV on average (6% of the mean value), and by over 0.1 eV in 3 of 11. One ordered boundary or interface at 0 K isn't a real one, which is more disordered and has many routes. ", "lab_check": "Too few measurements could be compared to pass or fail our migration barriers in conducting compounds. The mean error of r²SCAN was 1.56 eV for 3 loosely measured activation energies of guests in films of TiN (205% of their size, with all of ours too high). Such measurements disagree widely, and a film may have open gaps between its grains.", "clean_boundary": {"method": "r²SCAN", "crystal": "rock salt", "sigma": 5, "disorientation_deg": 36.87, "energy_J_m2": 2.335, "excess_volume_A": 0.51, "roomiest_hole_radius_A": 2.26, "roomiest_hole_radius_in_the_bulk_A": 1.83, "repeat_in_coincidence_cells": 1, "found_by": "A search of 3,110 trials on interatomic potentials, ranked by the learned PET-MAD, varied the grains' slide, the boundary's number of atoms and its repeat, at the crystal's composition. r²SCAN relaxed the lowest candidates, and this is the lowest of those that ended soundly, or the simplest that ties with it.", "parted_faces": "That work of separation is to the faces that its cut leaves. "}, "in_the_perfect_crystal": [{"defect": "Cu as an interstitial", "searched": {"PET-MAD": {"starts": 18, "forms": 1, "paths": 4}, "r²SCAN": {"forms": 1, "paths": 1}}, "forms": [{"form": "A", "Cu": {"neighbours_A": {"N": [1.92, 1.92, 1.92, 1.92], "Ti": [2.2, 2.2, 2.2, 2.2]}, "next_atom_beyond_those_A": 3.54, "Voronoi_volume_A3": 7.3, "Bader_charge_e": 0.48}, "over_the_lowest_form_eV": {"r²SCAN": 0.0}}], "main_hops": [{"hop": 1, "between_forms": ["A", "A"], "atoms_that_move_A": [["Cu", 2.12]], "Cu_at_the_top": {"neighbours_A": {"N": [1.77, 1.77], "Ti": [2.09, 2.09]}, "next_atom_beyond_those_A": 2.59, "Voronoi_volume_A3": 8.4, "Bader_charge_e": 0.37}, "top_over_its_two_ends_eV": {"r²SCAN": [1.21, 1.21]}, "top_over_the_lowest_form_eV": {"r²SCAN": 1.21}}], "lowest_route_in_any_direction": {"hops_in_a_repeat": 2, "repeat_A": 3.0, "highest_hop": 1, "migration_barrier_eV": {"r²SCAN": 1.21, "PBEsol": 1.27, "RPBE": 1.08}}}], "at_the_boundary": [{"defect": "Cu as an interstitial", "searched": {"PET-MAD": {"starts": 100, "forms": 28, "paths": 145}, "r²SCAN": {"forms": 7, "paths": 5, "further_tops_looked_at": 3}}, "forms": [{"form": "A", "Cu": {"height_A": 0.42, "neighbours_A": {"N": [1.84]}, "next_atom_beyond_those_A": 2.52, "Voronoi_volume_A3": 12.1, "Bader_charge_e": -0.82}, "over_the_lowest_form_eV": {"r²SCAN": 0.0}}, {"form": "B", "Cu": {"height_A": 0.65, "neighbours_A": {"N": [1.85]}, "next_atom_beyond_those_A": 2.52, "Voronoi_volume_A3": 12.1, "Bader_charge_e": -0.82}, "over_the_lowest_form_eV": {"r²SCAN": 0.09}}, {"form": "C", "Cu": {"height_A": 0.31, "neighbours_A": {"N": [1.88]}, "next_atom_beyond_those_A": 2.53, "Voronoi_volume_A3": 13.3, "Bader_charge_e": -0.52}, "atoms_between_sites": ["Cu", "Ti"], "host_atoms_well_off_their_sites": 1, "over_the_lowest_form_eV": {"r²SCAN": 2.33}}, {"form": "D", "Cu": {"height_A": 0.31, "neighbours_A": {"N": [1.96, 1.99, 2.16]}, "next_atom_beyond_those_A": 2.67, "Voronoi_volume_A3": 12.5, "Bader_charge_e": 0.36}, "atoms_between_sites": ["Cu", "Ti"], "host_atoms_well_off_their_sites": 1, "over_the_lowest_form_eV": {"r²SCAN": 2.61}}, {"form": "E", "Cu": {"height_A": 0.24, "neighbours_A": {"N": [2.01, 2.73], "Ti": [2.38, 2.42, 2.55, 2.61, 2.64, 2.7]}, "next_atom_beyond_those_A": 2.85, "Voronoi_volume_A3": 13.6, "Bader_charge_e": -0.59}, "atoms_between_sites": ["Cu", "N", "Ti"], "host_atoms_well_off_their_sites": 1, "over_the_lowest_form_eV": {"r²SCAN": 2.69}}, {"form": "F", "Cu": {"height_A": 0.38, "neighbours_A": {"N": [2.03, 2.09]}, "next_atom_beyond_those_A": 2.39, "Voronoi_volume_A3": 12.3, "Bader_charge_e": 0.02}, "atoms_between_sites": ["Cu", "N", "Ti"], "host_atoms_well_off_their_sites": 2, "over_the_lowest_form_eV": {"r²SCAN": 3.75}}], "main_hops": [{"hop": 1, "between_forms": ["A", "C"], "atoms_that_move_A": [["Ti", 2.39]], "Ti_at_the_top": {"height_A": 0.03, "neighbours_A": {"N": [1.93, 1.95]}, "next_atom_beyond_those_A": 2.23, "Voronoi_volume_A3": 12.0, "Bader_charge_e": 1.48}, "top_over_its_two_ends_eV": {"r²SCAN": [2.42, 0.09]}, "top_over_the_lowest_form_eV": {"r²SCAN": 2.42}}, {"hop": 2, "between_forms": ["C", "D"], "atoms_that_move_A": [["Cu", 1.58]], "Cu_at_the_top": {"height_A": 0.13, "neighbours_A": {"N": [2.07, 2.1]}, "next_atom_beyond_those_A": 2.48, "Voronoi_volume_A3": 12.8, "Bader_charge_e": 0.04}, "top_over_its_two_ends_eV": {"r²SCAN": [0.32, 0.04]}, "top_over_the_lowest_form_eV": {"r²SCAN": 2.65}}, {"hop": 3, "between_forms": ["D", "F"], "atoms_that_move_A": [["N", 2.6]], "N_at_the_top": {"height_A": 0.02, "neighbours_A": {"Cu": [1.84], "Ti": [1.85, 2.03]}, "next_atom_beyond_those_A": 2.51, "Voronoi_volume_A3": 11.9, "Bader_charge_e": -1.52}, "top_over_its_two_ends_eV": {"r²SCAN": [2.16, 1.02]}, "top_over_the_lowest_form_eV": {"r²SCAN": 4.77}}, {"hop": 4, "between_forms": ["F", "E"], "atoms_that_move_A": [["Ti", 2.67], ["Cu", 2.24]], "Cu_at_the_top": {"height_A": 0.14, "neighbours_A": {"Ti": [2.27, 2.34, 2.35, 2.42, 2.45], "N": [2.65, 2.67, 2.73, 2.76]}, "next_atom_beyond_those_A": 2.99, "Voronoi_volume_A3": 13.5, "Bader_charge_e": -0.75}, "top_over_its_two_ends_eV": {"r²SCAN": [1.52, 2.58]}, "top_over_the_lowest_form_eV": {"r²SCAN": 5.27}}], "lowest_route_along_[310]": {"hops_in_a_repeat": 10, "repeat_A": {"[310]": 6.69, "[-130]": 6.69}, "highest_hop": 4, "migration_barrier_eV": {"r²SCAN": 5.27, "PBEsol": 5.28, "RPBE": 4.76}}, "lowest_route_along_[-130]": {"hops_in_a_repeat": 10, "repeat_A": {"[310]": 6.69, "[-130]": 6.69}, "highest_hop": 4, "migration_barrier_eV": {"r²SCAN": 5.27, "PBEsol": 5.28, "RPBE": 4.76}}}], "result": {"in the perfect crystal": {"migration_barrier_eV": {"r²SCAN": 1.21, "PBEsol": 1.27, "RPBE": 1.08}}, "along [310]": {"migration_barrier_eV": {"r²SCAN": 5.27, "PBEsol": 5.28, "RPBE": 4.76}}, "along [-130]": {"migration_barrier_eV": {"r²SCAN": 5.27, "PBEsol": 5.28, "RPBE": 4.76}}, "segregation_energy_eV_negative_if_bound": {"r²SCAN": -7.27, "PBEsol": -7.19, "RPBE": -6.81}, "easiest_top_over_the_lowest_state_in_the_perfect_crystal_eV": {"r²SCAN": -2.0, "PBEsol": -1.91, "RPBE": -2.04}, "easiest_direction_less_the_perfect_crystal_eV": {"r²SCAN": 4.06, "PBEsol": 4.01, "RPBE": 3.69}, "agreement": "The methods agree on the sign. In r²SCAN, PBEsol and RPBE the migration barrier is higher along the boundary. They span 0.37 eV, or 9% of the largest.", "with_the_segregation_energy_counted": {"about": "That difference plus the segregation energy is the change in the activation energy of the flux that this defect carries, while it's dilute and in equilibrium with the perfect crystal. A strongly bound one soon fills its sites, and then gains less. Another defect may carry more.", "easiest_direction_less_the_perfect_crystal_eV": {"r²SCAN": -3.21, "PBEsol": -3.18, "RPBE": -3.12}, "agreement": "The methods agree on the sign. In r²SCAN, PBEsol and RPBE that flux has a lower activation energy along the boundary. They span 0.09 eV, or 3% of the largest."}, "log10_rates": {"about": "The common logarithm of (kT/h) exp(−E/kT), per second, with that migration barrier as E. The prefactor is assumed, and entropies and correlation are left out, so it may be off by a few powers of ten. It's for a defect that is already there.", "at_100_C": {"easiest direction": {"r²SCAN": -58.3, "PBEsol": -58.4, "RPBE": -51.4, "spread": 7.0}, "perfect crystal": {"r²SCAN": -3.5, "PBEsol": -4.3, "RPBE": -1.7, "spread": 2.6}}, "at_400_C": {"easiest direction": {"r²SCAN": -26.3, "PBEsol": -26.4, "RPBE": -22.5, "spread": 3.9}, "perfect crystal": {"r²SCAN": 4.1, "PBEsol": 3.6, "RPBE": 5.1, "spread": 1.5}}}}, "structures": {"of": "Cu as an interstitial, at the boundary, relaxed in r²SCAN", "cell_A": [[6.6917, 6.6917, 0.0], [-6.6917, 6.6917, 0.0], [0.0, 0.0, 25.5647]], "boundary_at_z_A": 12.78, "symbols": "N N N N Ti Ti Ti Ti N N N N Ti Ti Ti Ti Ti Ti Ti Ti N N N N N Ti Ti Ti Ti Ti N N N N N Ti N N N N N Ti Ti Ti Ti Ti Ti N N N N N Ti Ti Ti Ti Ti N N N N N Ti Ti Ti Ti Ti Ti Ti Ti N N N N N N N N Ti Ti Ti Ti N Ti Ti Ti Ti Ti Ti N N N N N N N N N N Ti Ti Ti Ti Ti N N N N N Ti Ti Ti Ti Ti Ti N Ti Ti Ti Ti N N N N Ti Ti Ti Ti N N N N N Ti Ti Ti Ti Ti N N N N N Ti N N N N N Ti Ti Ti Ti Ti Ti N N N N N Ti Ti Ti Ti Ti N N N N N Ti Ti Ti Ti Ti Ti Ti Ti N N N N N N N N Ti Ti Ti Ti N Ti Ti Ti Ti Ti Ti N N N N N N N N N N Ti Ti Ti Ti Ti N N N N N Ti Ti Ti Ti Ti Ti N Ti Ti Ti Ti N N N N Cu", "lowest_form_A": [[5.81, 4.45, 25.47], [4.45, 0.88, 25.47], [2.24, 5.81, 25.47], [0.88, 2.24, 25.47], [2.42, 1.08, 25.5], [5.61, 2.42, 25.5], [1.08, 4.27, 25.5], [4.27, 5.61, 25.5], [5.81, 11.14, 25.47], [4.45, 7.57, 25.47], [2.24, 12.5, 25.47], [0.88, 8.94, 25.47], [2.42, 7.77, 25.5], [5.61, 9.11, 25.5], [1.08, 10.96, 25.5], [4.27, 12.3, 25.5], [6.02, 4.71, 2.02], [1.98, 6.02, 2.02], [4.71, 0.67, 2.02], [0.67, 1.98, 2.02], [5.35, 2.67, 2.03], [4.02, 5.35, 2.02], [1.34, 4.02, 2.02], [2.67, 1.34, 2.02], [0.0, 0.0, 2.09], [3.34, 3.35, 2.14], [1.33, 4.03, 4.12], [5.36, 2.66, 4.12], [4.03, 5.36, 4.12], [2.66, 1.33, 4.12], [3.35, 3.35, 4.14], [0.67, 2.01, 4.15], [4.68, 0.67, 4.15], [6.02, 4.68, 4.15], [2.01, 6.02, 4.15], [0.0, 0.0, 4.19], [0.0, 0.0, 6.26], [1.34, 4.02, 6.27], [5.35, 2.67, 6.27], [2.67, 1.34, 6.27], [4.02, 5.35, 6.27], [4.68, 0.67, 6.26], [2.01, 6.03, 6.26], [3.35, 3.35, 6.25], [6.03, 4.68, 6.26], [0.67, 2.01, 6.26], [0.0, -0.0, 8.32], [6.02, 4.68, 8.38], [2.01, 6.02, 8.38], [0.68, 2.01, 8.38], [4.68, 0.68, 8.38], [3.35, 3.35, 8.38], [5.35, 2.66, 8.42], [1.34, 4.03, 8.42], [2.67, 1.34, 8.42], [4.03, 5.35, 8.42], [3.35, 3.35, 10.48], [0.0, 0.0, 10.42], [1.34, 4.02, 10.51], [2.68, 1.33, 10.51], [5.36, 2.68, 10.51], [4.02, 5.36, 10.51], [0.66, 1.96, 10.5], [4.73, 0.66, 10.5], [1.96, 6.03, 10.5], [6.03, 4.73, 10.5], [4.27, 5.61, 12.57], [1.09, 4.27, 12.57], [5.61, 2.42, 12.57], [2.42, 1.08, 12.57], [0.78, 2.12, 12.58], [2.13, 5.91, 12.58], [4.57, 0.78, 12.58], [5.91, 4.57, 12.58], [2.02, 0.7, 14.82], [0.7, 4.67, 14.82], [4.67, 6.0, 14.82], [6.0, 2.02, 14.82], [5.4, 4.09, 14.82], [4.09, 1.29, 14.82], [2.61, 5.4, 14.82], [1.29, 2.6, 14.81], [3.35, 3.34, 15.05], [0.0, -0.0, 14.96], [3.35, 3.35, 16.96], [2.03, 0.7, 16.94], [5.99, 2.03, 16.94], [0.7, 4.66, 16.94], [4.66, 5.99, 16.94], [0.0, -0.0, 16.94], [5.36, 4.02, 16.95], [2.67, 5.36, 16.95], [1.33, 2.67, 16.95], [4.02, 1.33, 16.95], [3.35, 3.34, 19.07], [2.01, 0.67, 19.07], [4.68, 6.02, 19.07], [6.02, 2.01, 19.07], [0.67, 4.68, 19.07], [1.33, 2.67, 19.08], [5.36, 4.02, 19.08], [0.0, 0.0, 19.06], [2.67, 5.36, 19.08], [4.02, 1.33, 19.08], [1.34, 2.67, 21.18], [4.02, 1.33, 21.18], [5.36, 4.02, 21.18], [2.67, 5.36, 21.18], [0.0, 0.0, 21.18], [4.66, 6.0, 21.19], [0.69, 4.66, 21.19], [6.0, 2.03, 21.19], [2.03, 0.69, 21.19], [3.35, 3.34, 21.2], [0.0, 0.0, 23.16], [3.35, 3.35, 23.27], [1.32, 2.62, 23.28], [2.62, 5.38, 23.28], [4.07, 1.32, 23.28], [5.38, 4.07, 23.28], [4.67, 6.0, 23.3], [6.0, 2.02, 23.3], [2.02, 0.7, 23.3], [0.7, 4.67, 23.3], [6.02, 11.4, 2.02], [1.98, 12.71, 2.02], [4.71, 7.36, 2.02], [0.67, 8.67, 2.02], [5.35, 9.36, 2.03], [4.02, 12.04, 2.03], [1.34, 10.71, 2.03], [2.67, 8.04, 2.03], [0.0, 6.69, 2.09], [3.34, 10.04, 2.13], [1.33, 10.72, 4.12], [5.37, 9.35, 4.12], [4.03, 12.06, 4.12], [2.66, 8.02, 4.12], [3.35, 10.04, 4.14], [0.67, 8.7, 4.15], [4.68, 7.36, 4.15], [6.02, 11.37, 4.15], [2.01, 12.71, 4.15], [0.0, 6.69, 4.19], [0.0, 6.69, 6.26], [1.34, 10.71, 6.26], [5.35, 9.36, 6.26], [2.67, 8.03, 6.26], [4.02, 12.04, 6.26], [4.68, 7.35, 6.26], [2.01, 12.72, 6.26], [3.35, 10.04, 6.26], [6.03, 11.37, 6.26], [0.66, 8.7, 6.27], [0.0, 6.69, 8.32], [6.02, 11.37, 8.38], [2.02, 12.71, 8.38], [0.67, 8.71, 8.38], [4.68, 7.36, 8.38], [3.35, 10.04, 8.38], [5.37, 9.35, 8.4], [1.32, 10.72, 8.4], [2.66, 8.02, 8.4], [4.03, 12.06, 8.4], [3.35, 10.04, 10.38], [0.0, 6.69, 10.42], [1.35, 10.72, 10.5], [2.67, 8.04, 10.5], [5.34, 9.36, 10.5], [4.03, 12.03, 10.5], [0.68, 8.69, 10.49], [4.7, 7.37, 10.49], [2.0, 12.7, 10.49], [6.01, 11.39, 10.49], [4.27, 12.28, 12.6], [1.1, 10.96, 12.6], [5.6, 9.11, 12.59], [2.42, 7.79, 12.59], [0.9, 8.97, 12.64], [2.28, 12.49, 12.64], [4.41, 7.59, 12.64], [5.8, 11.1, 12.64], [2.02, 7.39, 14.82], [0.7, 11.36, 14.82], [4.67, 12.68, 14.82], [5.99, 8.71, 14.82], [5.39, 10.77, 14.86], [4.08, 8.0, 14.86], [2.62, 12.08, 14.86], [1.3, 9.3, 14.86], [3.35, 10.04, 14.8], [0.0, 6.69, 14.96], [3.35, 10.04, 16.92], [2.03, 7.39, 16.95], [5.99, 8.72, 16.95], [0.7, 11.36, 16.95], [4.66, 12.68, 16.95], [0.0, 6.69, 16.94], [5.36, 10.71, 16.94], [2.68, 12.05, 16.94], [1.34, 9.36, 16.94], [4.02, 8.02, 16.94], [3.35, 10.04, 19.06], [2.01, 7.36, 19.06], [4.68, 12.71, 19.06], [6.02, 8.7, 19.06], [0.67, 11.37, 19.06], [1.34, 9.36, 19.05], [5.36, 10.71, 19.05], [0.0, 6.69, 19.06], [2.67, 12.05, 19.05], [4.02, 8.03, 19.05], [1.34, 9.37, 21.18], [4.02, 8.03, 21.18], [5.36, 10.71, 21.18], [2.67, 12.05, 21.18], [0.0, 6.69, 21.18], [4.66, 12.69, 21.19], [0.7, 11.35, 21.19], [6.0, 8.72, 21.19], [2.03, 7.39, 21.19], [3.35, 10.04, 21.2], [0.0, 6.69, 23.16], [3.35, 10.04, 23.25], [1.32, 9.31, 23.28], [2.62, 12.07, 23.28], [4.07, 8.01, 23.28], [5.38, 10.76, 23.28], [4.67, 12.69, 23.3], [6.0, 8.71, 23.3], [2.02, 7.39, 23.3], [0.7, 11.36, 23.3], [3.35, 3.34, 13.2]], "top_of_the_easiest_route_A": [[5.81, 4.45, 25.47], [4.45, 0.88, 25.47], [2.24, 5.81, 25.47], [0.88, 2.24, 25.47], [2.42, 1.08, 25.5], [5.61, 2.42, 25.5], [1.08, 4.27, 25.5], [4.27, 5.61, 25.5], [5.81, 11.14, 25.47], [4.45, 7.57, 25.47], [2.24, 12.5, 25.47], [0.88, 8.94, 25.47], [2.42, 7.77, 25.5], [5.61, 9.11, 25.5], [1.08, 10.96, 25.5], [4.27, 12.3, 25.5], [6.02, 4.69, 2.01], [1.98, 6.0, 2.01], [4.71, 0.66, 2.01], [0.67, 1.97, 2.01], [5.35, 2.66, 2.02], [4.02, 5.33, 2.01], [1.34, 4.0, 2.02], [2.67, 1.33, 2.02], [0.0, -0.02, 2.07], [3.35, 3.33, 2.13], [1.33, 4.0, 4.11], [5.37, 2.63, 4.11], [4.03, 5.34, 4.1], [2.66, 1.3, 4.1], [3.35, 3.32, 4.11], [0.67, 1.98, 4.13], [4.68, 0.64, 4.13], [6.02, 4.65, 4.13], [2.01, 5.99, 4.13], [0.0, -0.03, 4.17], [-0.0, -0.04, 6.22], [1.34, 3.98, 6.22], [5.35, 2.63, 6.24], [2.68, 1.3, 6.24], [4.02, 5.31, 6.24], [4.68, 0.63, 6.25], [2.01, 5.99, 6.24], [3.35, 3.31, 6.2], [6.03, 4.64, 6.24], [0.67, 1.97, 6.25], [-0.0, -0.06, 8.28], [6.02, 4.63, 8.34], [2.01, 5.96, 8.35], [0.66, 1.96, 8.31], [4.69, 0.62, 8.33], [3.35, 3.29, 8.33], [5.37, 2.62, 8.36], [1.33, 3.97, 8.33], [2.68, 1.29, 8.37], [4.01, 5.3, 8.38], [3.28, 3.27, 10.53], [-0.01, -0.06, 10.37], [1.31, 3.95, 10.46], [2.68, 1.27, 10.47], [5.38, 2.62, 10.45], [4.01, 5.27, 10.45], [0.63, 1.88, 10.32], [4.76, 0.6, 10.42], [1.95, 5.94, 10.46], [6.06, 4.69, 10.44], [4.15, 5.34, 12.45], [0.74, 4.81, 13.01], [5.42, 2.51, 12.5], [2.75, 1.19, 12.52], [3.56, 3.19, 12.41], [2.23, 5.89, 12.57], [4.68, 0.69, 12.51], [5.93, 4.55, 12.56], [2.06, 0.81, 14.82], [0.68, 4.77, 14.93], [4.69, 6.05, 14.89], [5.97, 2.12, 14.84], [5.38, 4.13, 14.95], [4.07, 1.42, 15.02], [2.69, 5.45, 14.98], [1.41, 2.71, 15.03], [3.35, 3.44, 15.04], [-0.02, 0.09, 14.94], [3.35, 3.43, 17.05], [2.01, 0.73, 16.99], [6.03, 2.08, 16.99], [0.66, 4.77, 16.98], [4.69, 6.07, 17.0], [0.01, 0.06, 16.96], [5.37, 4.08, 17.0], [2.68, 5.43, 17.02], [1.34, 2.75, 17.03], [4.01, 1.4, 17.02], [3.35, 3.4, 19.14], [2.01, 0.72, 19.1], [4.69, 6.08, 19.11], [6.02, 2.06, 19.1], [0.67, 4.74, 19.11], [1.33, 2.73, 19.1], [5.37, 4.08, 19.1], [0.0, 0.05, 19.11], [2.68, 5.42, 19.11], [4.02, 1.39, 19.1], [1.33, 2.71, 21.21], [4.02, 1.37, 21.21], [5.36, 4.06, 21.21], [2.67, 5.4, 21.21], [0.0, 0.04, 21.21], [4.67, 6.04, 21.22], [0.7, 4.71, 21.23], [6.0, 2.07, 21.22], [2.03, 0.74, 21.22], [3.34, 3.39, 21.23], [-0.0, 0.03, 23.19], [3.35, 3.38, 23.29], [1.32, 2.65, 23.3], [2.62, 5.4, 23.3], [4.07, 1.34, 23.3], [5.38, 4.1, 23.3], [4.67, 6.02, 23.32], [5.99, 2.05, 23.32], [2.02, 0.72, 23.32], [0.7, 4.7, 23.33], [6.02, 11.38, 2.01], [1.98, 12.7, 2.02], [4.71, 7.35, 2.02], [0.67, 8.66, 2.01], [5.35, 9.35, 2.01], [4.02, 12.02, 2.02], [1.34, 10.7, 2.02], [2.67, 8.02, 2.02], [0.0, 6.67, 2.08], [3.34, 10.02, 2.12], [1.33, 10.69, 4.11], [5.36, 9.32, 4.1], [4.03, 12.03, 4.1], [2.66, 7.99, 4.11], [3.35, 10.01, 4.13], [0.68, 8.67, 4.13], [4.68, 7.34, 4.13], [6.02, 11.34, 4.13], [2.01, 12.68, 4.13], [0.0, 6.66, 4.16], [0.0, 6.65, 6.24], [1.34, 10.67, 6.24], [5.35, 9.32, 6.23], [2.67, 7.99, 6.24], [4.02, 12.01, 6.24], [4.67, 7.31, 6.23], [2.01, 12.68, 6.23], [3.34, 10.0, 6.23], [6.02, 11.33, 6.25], [0.67, 8.66, 6.25], [0.01, 6.64, 8.32], [6.02, 11.32, 8.35], [2.01, 12.67, 8.36], [0.67, 8.66, 8.37], [4.67, 7.3, 8.34], [3.34, 9.99, 8.35], [5.34, 9.29, 8.36], [1.33, 10.68, 8.37], [2.65, 7.98, 8.38], [4.02, 12.0, 8.37], [3.31, 9.99, 10.37], [0.02, 6.62, 10.43], [1.36, 10.68, 10.49], [2.66, 7.96, 10.48], [5.32, 9.28, 10.46], [4.03, 11.98, 10.47], [0.71, 8.64, 10.5], [4.69, 7.29, 10.46], [1.98, 12.68, 10.51], [6.03, 11.29, 10.41], [4.2, 12.23, 12.51], [1.1, 10.96, 12.61], [5.25, 9.1, 12.48], [2.47, 7.8, 12.59], [0.89, 8.96, 12.64], [2.27, 12.55, 12.63], [4.47, 7.36, 12.58], [5.64, 11.01, 12.7], [2.04, 7.44, 14.84], [0.71, 11.43, 14.83], [4.66, 12.77, 14.88], [6.0, 8.78, 14.82], [5.31, 10.78, 14.9], [4.07, 8.03, 14.92], [2.62, 12.2, 14.87], [1.32, 9.36, 14.87], [3.34, 10.11, 14.84], [-0.06, 6.83, 14.97], [3.34, 10.1, 16.94], [2.02, 7.45, 16.98], [6.01, 8.78, 16.98], [0.7, 11.42, 16.96], [4.67, 12.74, 16.99], [-0.0, 6.76, 17.0], [5.34, 10.77, 16.99], [2.68, 12.11, 16.97], [1.34, 9.43, 16.97], [4.02, 8.09, 16.98], [3.34, 10.09, 19.09], [2.01, 7.42, 19.1], [4.68, 12.76, 19.1], [6.02, 8.75, 19.1], [0.68, 11.43, 19.09], [1.34, 9.42, 19.08], [5.35, 10.76, 19.09], [0.0, 6.74, 19.12], [2.67, 12.1, 19.09], [4.02, 8.08, 19.09], [1.34, 9.41, 21.2], [4.02, 8.07, 21.2], [5.36, 10.75, 21.2], [2.67, 12.09, 21.2], [-0.0, 6.73, 21.22], [4.66, 12.72, 21.21], [0.7, 11.4, 21.22], [5.99, 8.76, 21.22], [2.03, 7.43, 21.22], [3.34, 10.08, 21.23], [-0.0, 6.72, 23.19], [3.34, 10.07, 23.29], [1.32, 9.34, 23.3], [2.62, 12.1, 23.3], [4.07, 8.04, 23.29], [5.38, 10.79, 23.3], [4.67, 12.71, 23.32], [5.99, 8.74, 23.32], [2.02, 7.42, 23.32], [0.7, 11.39, 23.32], [0.9, 2.5, 12.64]]}, "run_times": ["search for forms and paths on the learned potential PET-MAD (233 atoms): 4,391 s on 16 vCPUs (Intel Xeon).", "force constants on the learned potential PET-MAD, from which DFT's optimiser starts, 5 runs (233 atoms): 66 to 437 s each on 8 vCPUs (AMD EPYC, Intel Xeon).", "r²SCAN relaxations of forms, paths and saddles in the DFT code, 6 runs (233 atoms): 13 to 305 s each on one H100.", "search for forms and paths on the learned potential PET-MAD, 10 runs (129 to 233 atoms): 2 to 1,454 s each on 8 vCPUs (AMD EPYC, Intel Xeon).", "r²SCAN relaxations of forms, paths and saddles in the DFT code (233 atoms): 2,713 s on 16 vCPUs (AMD EPYC 9755).", "r²SCAN single point, with a search for lower electronic states, in the DFT code, 14 runs (129 to 433 atoms): 32 to 142 s each on one H100.", "PBEsol stresses of the perfect crystal, for its lattice, in the DFT code (2 atoms): 5 s on 16 vCPUs (AMD EPYC).", "PBEsol single point, with a search for lower electronic states, in the DFT code, 3 runs (232 to 233 atoms): 36 to 41 s each on one H100.", "RPBE stresses of the perfect crystal, for its lattice, in the DFT code (2 atoms): 5 s on 16 vCPUs (AMD EPYC).", "RPBE single point, with a search for lower electronic states, in the DFT code, 3 runs (232 to 233 atoms): 35 to 40 s each on one H100.", "r²SCAN relaxations of forms, paths and saddles in the DFT code, 2 runs (129 atoms): 523 to 779 s each on 8 vCPUs (AMD EPYC, Intel Xeon).", "r²SCAN single point, with a search for lower electronic states, in the DFT code, 2 runs (129 atoms): 34 to 37 s each on one H200.", "PBEsol single point, with a search for lower electronic states, in the DFT code, 2 runs (129 atoms): 22 to 23 s each on one H200.", "RPBE single point, with a search for lower electronic states, in the DFT code, 2 runs (129 atoms): 18 to 24 s each on one H200.", "r²SCAN single point, with a search for lower electronic states, in the DFT code (128 atoms): 316 s on 16 vCPUs (AMD EPYC).", "PBEsol single point, with a search for lower electronic states, in the DFT code (128 atoms): 151 s on 16 vCPUs (AMD EPYC).", "RPBE single point, with a search for lower electronic states, in the DFT code (128 atoms): 141 s on 16 vCPUs (AMD EPYC).", "r²SCAN relaxation (129 atoms): 110 s on 8 vCPUs (AMD EPYC).", "r²SCAN relaxation (433 atoms): 33 s on one H100."]}